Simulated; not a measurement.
{"film": "amorphous In–Hf–Zn oxide (In:Hf:Zn = 3:1:2)", "defect": "an oxygen vacancy", "series": "Oxygen vacancies in amorphous In–Hf–Zn oxide (In:Hf:Zn = 3:1:2), from site to site", "method": "Plane-wave PAW DFT in our DFT code, at the one k-point (¼, ¼, ¼) and at the film's own fixed lattice. r²SCAN found the structures, with the middle of a smooth cutoff at 330 eV in the searches and then at 540 eV. HSE06, DD-PBE0 and HISS are single points at those structures, at 510 eV. DD-PBE0 has 1/ε∞ = 0.251 of exact exchange, by the film's calculated ε∞, and HISS is a double range-separated hybrid. An even number of electrons was relaxed without spin, and then tested for a lower magnetic state in r²SCAN, but in the hybrids only at saddles with a narrow gap. \"HSE06, relaxed\" is no single point, but has each structure converged again in HSE06. At each charge DFT relaxed starting structures about the site, and for a full shell that stayed there a learned potential proposed more. The lowest form at the site was taken, which needn't be the lowest in the cell. Where hops were searched, it then settled, step by step, into any lower minimum that it reaches with its electrons kept, either over less than 0.2 eV or, if that minimum is no hop away, by a way no higher than its lowest hop. Values are for the settled form unless they say otherwise. A vacancy lies at that O site of the perfect film which is left over when all O are matched to those by the least movement, so it can move while trapped electrons stay on some of the same metals. An ionised one often settles at another site, and its main level then includes that move. Annealing, which wasn't done, would let an ionised one find lower sites and the glass close up further about it, and so raise its levels. Where no other start held two electrons, some moved metals or an O by 1 to 3 Å to make room for them, and how fast such a form arises is unknown. A hop moves an O or H by over 1.5 Å to another site, or changes what an H is bonded to. It keeps any trapped electrons at every minimum and saddle on its way, and in r²SCAN has a barrier back of at least 0.15 eV. Its barrier is r²SCAN's highest saddle over the start, with no zero-point energy or correction for images. Where it has several, those within 0.1 eV of that one were tested too, and some lower ones, as where its prefactor is large. Its rate adds the waiting time over any of them that lengthens the wait by a quarter or more in some method. An untested one may still be the slowest. A rate is along that one way, and counts no time in any minimum but the start. A hop's end may fall further. A single hop may be undone, so these aren't the activation energies of diffusion. Climbing-image nudged elastic bands (NEBs) ran towards the likeliest neighbouring minima. A saddle was sought at each hump, and any that converged was relaxed down both sides, until saddles, or NEBs with no hump, joined the two ends, or a few rounds had run. The lowest hops found are given, with each sort of end in turn. Rates are from harmonic transition-state theory with quantum modes and no thermal expansion, times Skodje and Truhlar's tunnelling factor for a parabolic barrier. A prefactor is one saddle's rate divided by exp(−barrier/kT), so it includes the zero-point energy, which the barrier leaves out. Every method's rate has r²SCAN's prefactor, in which any other mode within 15 cm⁻¹ of zero counts as 15. The modes are the whole cell's, at the lower cutoff. Structures and charges are r²SCAN's. A metal counts as bonded to O and to H within 2.65 and 2.45 Å for In, 2.75 and 2.45 Å for Hf and 2.5 and 2.25 Å for Zn. A bond to O is broken or made if it passes that by 0.15 Å on both sides. Coordinates are in Å from the O, the vacant site, the H or the middle of two H.", "film's_making": "The film is modelled by 6 cubic and periodic cells of 145 atoms, with no surface and no hydrogen of their own. They're fully oxidised (In at +3, Hf at +4, Zn at +2), so no cation dopes them, and they have no carriers. A learned potential cooled each from a melt, at 30 K/ps from 1,900 to 700 K, at no pressure. Its cations began mixed at random, and cells so small can't show whether they would separate. 1 more of this film's cells was dropped for beginning to crystallise. r²SCAN relaxed the cells to zero pressure, though a cube keeps a shear stress, mostly of 1 to 2 GPa, and aged them: it put a vacancy (neutral, and +2) or a proton at each O, or a hydride beside each metal atom, relaxed, undid that and relaxed again, and kept forms that were over 0.04 eV lower with no O–O or metal–metal bond. A wider search can still find lower ones. A sputtered or ALD film isn't made so, and its structure may differ.", "known_errors": "A random sample of defects was repeated, across some tens of amorphous oxides of In or Sn with various other cations. At the same structures, 55 r²SCAN barriers differed in VASP by 0.04 eV (root mean square; 5% of their mean). Against the RPA at the same structures, 227 barriers differed by 14% of their mean in r²SCAN, 8% in HSE06, 7% in DD-PBE0 and 18% in HISS (root mean squares). On average r²SCAN's were 7% lower, and HISS's 7% higher. The following tests are of the same methods in amorphous In–Ga–Zn oxides, and not in this film. At 34 sites r²SCAN's search was repeated with twice the effort and another seed. Of their 50 lowest barriers, 37 stayed within 0.05 eV. The rest moved by a median of 24%, and three several-fold, mostly as the defect began in another form. At the full cutoff and with opposite finite differences, 12 hops' r²SCAN prefactors moved by 0.08 of a decade (root mean square; 20%), but the harmonic approximation itself wasn't tested. Converged again in cells eight times as large, in r²SCAN at the lower cutoff, 61 barriers moved by 0.10 eV (root mean square; 12% of their mean), and most where the defect rearranges the film widely. Nine more had saddles whose filled level lay over r²SCAN's conduction edge or within 0.3 eV of it, and at least four of those ionised. Even with their electrons kept at the defect, the nine fell by 25% on average (17% in HSE06 at those structures), and two by over 75%. ", "lab_check": "Nothing that this method gives for defects in this film has been checked against measurements. Against six measured amorphous oxides with Sn or Mg, HSE06's gaps were on average 31% too narrow, and HISS's and DD-PBE0's 12 and 15% off (root mean squares). What follows is of the same method in oxides of In, Ga and Zn alone. We found no measured barrier or rate that is known to be this defect's, so these values are unchecked. Models of films' anneals and transistors' drift that were built on like calculations have missed their tests against measurements.", "cell": {"atoms": "In30 Hf10 Zn20 O85", "side_Å": 12.23, "film's_density_g/cm³": 7.16}, "site": "cell 6, site 91 (InHf2), an O that was chosen at random, apart from its cell's others, but its defect then led to a lower form of the cell, in which it needn't be a typical one", "charges": [{"charge": "+2", "start": {"vacant_O_site_in_the_perfect_film,_which_isn't_the_chosen_one": {"its_metals_(and_how_many_O_each_has)": "In at 2.12 Å (6 O), In at 2.17 Å (6 O), Hf at 2.20 Å (7 O), In at 2.30 Å (6 O)", "Bader_charge_e": -1.29, "electron's_potential_energy_over_the_mean_at_O_eV": 0.04}}, "search": "37 relaxations at neighbouring places, 60 NEBs and 60 saddles", "hops": [{"hop": "the vacancy moves", "saddles_on_the_way": 2, "film's_change": {"furthest_move": "O by 1.66 Å", "move_over_0.5_Å": "3 O and 1 Zn", "bonds_broken": "2 In–O and 2 Zn–O", "bonds_made": "1 In–O and 2 Zn–O"}, "saddle": {"its_unstable_mode_moves_most": "O", "moving_O's_metals": "Hf at 1.96 Å (6 O), In at 2.02 Å (6 O)", "atoms_within_3.5_Å_of_the_moving_O_xyz": "O 0.00 0.00 0.00; Hf -1.74 0.12 -0.88; In 1.10 0.14 1.68; O 2.66 -0.32 0.23; O -0.64 0.66 -2.56; O -1.69 -2.02 -1.04; O -2.71 0.19 1.00; Zn 2.47 1.48 -0.66; O 1.08 2.25 1.64; In 2.29 -1.52 -1.47; O -1.84 2.40 -0.83; O -1.01 -2.36 1.87; In -0.22 -3.18 0.13; In -0.36 3.14 0.51; O 2.35 0.51 -2.30; O -0.50 0.34 3.37; Zn -1.98 1.27 2.51", "imaginary_wavenumber_cm⁻¹": 104}, "end": {"metals_about_the_emptied_site": "In2Hf"}, "end_over_the_start_eV": {"r²SCAN": 0.35, "HSE06": 0.44, "DD-PBE0": 0.44, "HISS": 0.47, "HSE06, relaxed": 0.44}, "barrier_eV": {"r²SCAN": 0.61, "HSE06": 0.62, "DD-PBE0": 0.62, "HISS": 0.58, "HSE06, relaxed": 0.62}, "barrier's_range_across_methods": {"eV": 0.03, "percent_of_their_mean": 6}, "zero-point_change_eV": 0.02, "rates": {"100 °C": {"prefactor_THz": 4.8, "log10_of_the_rate_per_second": {"r²SCAN": 4.4, "HSE06": 4.3, "DD-PBE0": 4.3, "HISS": 4.8, "HSE06, relaxed": 4.3}, "range_in_decades": 0.5}, "250 °C": {"prefactor_THz": 5.7, "log10_of_the_rate_per_second": {"r²SCAN": 6.8, "HSE06": 6.8, "DD-PBE0": 6.8, "HISS": 7.1, "HSE06, relaxed": 6.8}, "range_in_decades": 0.3}, "400 °C": {"prefactor_THz": 6.2, "log10_of_the_rate_per_second": {"r²SCAN": 8.2, "HSE06": 8.2, "DD-PBE0": 8.2, "HISS": 8.4, "HSE06, relaxed": 8.2}, "range_in_decades": 0.3}}}, {"hop": "the vacancy moves", "saddles_on_the_way": 2, "film's_change": {"furthest_move": "O by 2.99 Å", "move_over_0.5_Å": "8 O, 2 Zn and 1 Hf", "bonds_broken": "3 In–O, 2 Hf–O and 6 Zn–O", "bonds_made": "2 In–O, 1 Hf–O and 5 Zn–O"}, "saddle": {"its_unstable_mode_moves_most": "O", "moving_O's_metals": "Zn at 1.95 Å (4 O), Hf at 1.97 Å (6 O)", "atoms_within_3.5_Å_of_the_moving_O_xyz": "O 0.00 0.00 0.00; Zn -0.64 -1.81 0.28; Hf 1.40 0.92 1.02; O 2.14 1.67 -0.70; O 2.66 -0.73 0.85; O -2.54 -1.35 0.38; Zn -2.90 0.50 0.04; O 0.09 -2.67 -1.35; Hf 1.11 1.28 -2.48; O 0.35 1.07 2.91; O -0.59 0.16 -3.14; In 2.21 -2.14 -0.88; O 1.96 -0.70 -2.45; Zn 0.21 -1.62 -3.00", "imaginary_wavenumber_cm⁻¹": 32}, "end": {"metals_about_the_emptied_site": "Hf2Zn2"}, "end_over_the_start_eV": {"r²SCAN": 0.53, "HSE06": 0.55, "DD-PBE0": 0.56, "HISS": 0.53, "HSE06, relaxed": 0.56}, "barrier_eV": {"r²SCAN": 0.89, "HSE06": 0.93, "DD-PBE0": 0.94, "HISS": 0.96, "HSE06, relaxed": 0.93}, "barrier's_range_across_methods": {"eV": 0.07, "percent_of_their_mean": 8}, "zero-point_change_eV": 0.02, "rates": {"100 °C": {"prefactor_THz": 5.1, "log10_of_the_rate_per_second": {"r²SCAN": 0.7, "HSE06": 0.1, "DD-PBE0": 0.1, "HISS": -0.3, "HSE06, relaxed": 0.1}, "range_in_decades": 1.0}, "250 °C": {"prefactor_THz": 5.8, "log10_of_the_rate_per_second": {"r²SCAN": 4.2, "HSE06": 3.8, "DD-PBE0": 3.8, "HISS": 3.5, "HSE06, relaxed": 3.8}, "range_in_decades": 0.7}, "400 °C": {"prefactor_THz": 6.1, "log10_of_the_rate_per_second": {"r²SCAN": 6.1, "HSE06": 5.8, "DD-PBE0": 5.8, "HISS": 5.6, "HSE06, relaxed": 5.8}, "range_in_decades": 0.5}}}, {"hop": "the vacancy moves", "saddles_on_the_way": 3, "film's_change": {"furthest_move": "O by 1.66 Å", "move_over_0.5_Å": "5 O, 2 Zn and 2 In", "bonds_broken": "5 In–O and 2 Zn–O", "bonds_made": "4 In–O, 1 Hf–O and 3 Zn–O"}, "saddle": {"its_unstable_mode_moves_most": "Zn", "moving_O's_metals": "In at 2.06 Å (5 O), In at 2.10 Å (5 O), In at 2.23 Å (5 O)", "atoms_within_3.5_Å_of_the_moving_O_xyz": "O 0.00 0.00 0.00; In -1.62 -0.64 1.10; In 0.57 -0.13 -2.02; In 1.60 -0.04 1.56; Zn 0.67 2.53 -0.08; O 0.63 -1.89 1.74; O 1.31 1.84 -1.76; O -1.51 0.33 -2.43; O 1.83 -1.87 -1.38; O 1.46 2.07 1.62; O -1.25 0.62 2.71; O 3.14 0.57 0.11; O -2.99 0.95 0.65; In 0.85 -3.09 0.01; O -1.18 3.02 0.05", "imaginary_wavenumber_cm⁻¹": 85}, "end": {"metals_about_the_emptied_site": "In4"}, "end_over_the_start_eV": {"r²SCAN": 0.72, "HSE06": 0.79, "DD-PBE0": 0.79, "HISS": 0.88, "HSE06, relaxed": 0.78}, "barrier_eV": {"r²SCAN": 0.97, "HSE06": 1.04, "DD-PBE0": 1.04, "HISS": 1.15, "HSE06, relaxed": 1.02}, "barrier's_range_across_methods": {"eV": 0.17, "percent_of_their_mean": 16}, "zero-point_change_eV": -0.03, "rates": {"100 °C": {"prefactor_THz": 150.0, "log10_of_the_rate_per_second": {"r²SCAN": 1.0, "HSE06": 0.2, "DD-PBE0": 0.1, "HISS": -1.3, "HSE06, relaxed": 0.3}, "range_in_decades": 2.3}, "250 °C": {"prefactor_THz": 140.0, "log10_of_the_rate_per_second": {"r²SCAN": 4.8, "HSE06": 4.2, "DD-PBE0": 4.1, "HISS": 3.1, "HSE06, relaxed": 4.3}, "range_in_decades": 1.7}, "400 °C": {"prefactor_THz": 140.0, "log10_of_the_rate_per_second": {"r²SCAN": 6.9, "HSE06": 6.4, "DD-PBE0": 6.4, "HISS": 5.6, "HSE06, relaxed": 6.5}, "range_in_decades": 1.3}}}, {"hop": "the vacancy moves", "saddles_on_the_way": 2, "film's_change": {"furthest_move": "O by 2.22 Å", "move_over_0.5_Å": "10 O and 1 Zn", "bonds_broken": "4 In–O, 1 Hf–O and 6 Zn–O", "bonds_made": "4 In–O, 2 Hf–O and 4 Zn–O"}, "saddle": {"its_unstable_mode_moves_most": "O", "moving_O's_metals": "Zn at 1.85 Å (4 O), In at 2.09 Å (6 O), Hf at 2.25 Å (6 O)", "atoms_within_3.5_Å_of_the_moving_O_xyz": "O 0.00 0.00 0.00; Zn -1.64 0.19 0.83; In 1.55 -1.23 -0.69; Hf -0.18 1.60 -1.58; O 1.31 0.25 -2.22; O -1.39 2.21 0.14; O 2.49 0.05 1.16; Hf 1.13 0.20 2.65; O -0.97 0.31 2.82; O 1.01 -2.89 0.49; O 1.14 2.95 -0.85; O -1.87 1.06 -2.50; O 0.45 -2.58 -2.17; O -2.48 -2.13 -1.09; In -0.81 -3.31 -0.56; O 1.04 2.37 2.30; In 2.51 2.33 0.58", "imaginary_wavenumber_cm⁻¹": 69}, "end": {"metals_about_the_emptied_site": "InHfZn"}, "end_over_the_start_eV": {"r²SCAN": 0.81, "HSE06": 0.88, "DD-PBE0": 0.88, "HISS": 0.94, "HSE06, relaxed": 0.88}, "barrier_eV": {"r²SCAN": 1.05, "HSE06": 1.07, "DD-PBE0": 1.08, "HISS": 1.07, "HSE06, relaxed": 1.07}, "barrier's_range_across_methods": {"eV": 0.02, "percent_of_their_mean": 2}, "zero-point_change_eV": 0.02, "rates": {"100 °C": {"prefactor_THz": 9.3, "log10_of_the_rate_per_second": {"r²SCAN": -1.2, "HSE06": -1.5, "DD-PBE0": -1.6, "HISS": -1.5, "HSE06, relaxed": -1.5}, "range_in_decades": 0.3}, "250 °C": {"prefactor_THz": 11.0, "log10_of_the_rate_per_second": {"r²SCAN": 2.9, "HSE06": 2.7, "DD-PBE0": 2.7, "HISS": 2.7, "HSE06, relaxed": 2.7}, "range_in_decades": 0.2}, "400 °C": {"prefactor_THz": 12.0, "log10_of_the_rate_per_second": {"r²SCAN": 5.2, "HSE06": 5.1, "DD-PBE0": 5.0, "HISS": 5.1, "HSE06, relaxed": 5.1}, "range_in_decades": 0.2}}}]}, {"charge": "0", "start": {"vacant_O_site_in_the_perfect_film": {"its_metals_(and_how_many_O_each_has)": "Hf at 2.02 Å (6 O), In at 2.06 Å (5 O), Hf at 2.50 Å (7 O)", "Bader_charge_e": -1.32, "electron's_potential_energy_over_the_mean_at_O_eV": -0.16}, "trapped_electrons": {"of_the_highest_filled_level": "In with 3 O has 34% (and gains 1.04 e), Hf with 5 O has 10% (and gains 0.12 e)", "closest_of_those_metals": "In–Hf at 3.08 Å, against 3.36 in the perfect film"}}, "search": "14 relaxations at neighbouring places, 20 NEBs and 22 saddles", "ionising": "It can give electrons to the conduction band. In r²SCAN the lowest such way found has its top 0.56 eV over the start. That is only an upper bound, and has no rate, since the band lies well over its true edge at this k-point. That way is lower than any hop that was found at this charge, so in r²SCAN it would probably ionise first.", "hops": [{"hop": "the vacancy moves", "saddles_on_the_way": 2, "film's_change": {"furthest_move": "O by 2.56 Å", "move_over_0.5_Å": "3 O, 2 In, 1 Zn and 1 Hf", "bonds_broken": "2 In–O, 1 Hf–O and 1 Zn–O", "bonds_made": "4 In–O and 1 Hf–O"}, "saddle": {"its_unstable_mode_moves_most": "O", "moving_O's_metals": "Hf at 2.01 Å (5 O), Hf at 2.39 Å (6 O), In at 2.40 Å (4 O)", "atoms_within_3.5_Å_of_the_moving_O_xyz": "O 0.00 0.00 0.00; Hf 0.40 -1.47 1.31; Hf 0.40 1.97 -1.30; In 1.22 -0.76 -1.92; In -2.25 -1.67 -0.02; O -2.82 0.34 0.85; O -1.54 2.40 -0.94; O 2.36 -1.71 0.87; O -2.39 -0.76 -1.83; Zn -1.84 1.47 2.04; Zn -2.88 1.00 -1.10; O 1.54 2.85 0.11; O -1.58 -2.15 1.92; O 0.95 -0.86 3.03", "imaginary_wavenumber_cm⁻¹": 62}, "end": {"trapped_electrons": {"of_the_highest_filled_level": "In with 4 O has 19% (and gains 0.74 e), In with 5 O has 7% (and gains 0.29 e)", "closest_of_those_metals": "In–In at 2.89 Å, against 3.98 in the perfect film"}, "metals_about_the_emptied_site": "In2HfZn"}, "end_over_the_start_eV": {"r²SCAN": -0.16, "HSE06": 0.03, "DD-PBE0": 0.05, "HISS": 0.37, "HSE06, relaxed": 0.03}, "barrier_eV": {"r²SCAN": 1.2, "HSE06": 1.48, "DD-PBE0": 1.51, "HISS": 2.0, "HSE06, relaxed": 1.46}, "barrier's_range_across_methods": {"eV": 0.81, "percent_of_their_mean": 53}, "zero-point_change_eV": -0.12, "rates": {"100 °C": {"prefactor_THz": 1100.0, "log10_of_the_rate_per_second": {"HSE06": -5.0, "DD-PBE0": -5.4, "HISS": -12.0, "HSE06, relaxed": -4.7}, "range_in_decades": 7.3}, "250 °C": {"prefactor_THz": 690.0, "log10_of_the_rate_per_second": {"HSE06": 0.5, "DD-PBE0": 0.3, "HISS": -4.5, "HSE06, relaxed": 0.8}, "range_in_decades": 5.2}, "400 °C": {"prefactor_THz": 580.0, "log10_of_the_rate_per_second": {"HSE06": 3.6, "DD-PBE0": 3.5, "HISS": -0.2, "HSE06, relaxed": 3.8}, "range_in_decades": 4.1}}, "notes": ["At the saddle, in r²SCAN, the highest filled level lies over the conduction edge or within 0.3 eV of it, so in a larger cell the band may take its electrons."]}], "notes": ["The search went on past any minimum in which its electrons stayed on the same two metals, or in the same lone pair of a Sn, Sb or Ge, and counted that as its own site."]}], "note_on_the_runs": "A run of rough relaxations has up to four, with the time of all and the steps of the longest.", "run_times": ["rough r²SCAN relaxations of a search, in our DFT code, 34 runs (144 atoms): 86 to 1,836 s each on 4 vCPUs (AMD EPYC, Intel Xeon).", "rough r²SCAN bands, with their saddles and descents, in our DFT code, 135 runs (144 atoms): 144 to 4,139 s each on 4 vCPUs (AMD EPYC, Intel Xeon).", "r²SCAN saddle search and single point, in our DFT code, 7 runs (144 atoms): 361 to 660 s each on 8 vCPUs (AMD EPYC, Intel Xeon).", "single points in HSE06, DD-PBE0, HISS, with the search for lower states, in our DFT code, 10 runs (144 atoms): 44 to 127 s each on one H100.", "HSE06 saddle search and single point, in our DFT code, 5 runs (144 atoms): 29 to 37 s each on one H100.", "r²SCAN relaxation and single point, in our DFT code, 5 runs (144 atoms): 324 to 725 s each on 8 vCPUs (AMD EPYC, Intel Xeon).", "HSE06 relaxation and single point, in our DFT code, 5 runs (144 atoms): 26 to 27 s each on one H100.", "the whole cell's rough r²SCAN force constants, by finite differences, in our DFT code, 8 runs (144 atoms): 145 to 207 s each on one H100.", "single points in r²SCAN, HSE06, DD-PBE0, HISS, with the search for lower states, in our DFT code, 2 runs (144 atoms): 63 to 68 s each on one H100."]}